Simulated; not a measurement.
{"formula": "Mg3PoO6", "space_group": "R-3", "property": "band gap", "method": {"name": "HSE06, without phonons or spin–orbit coupling, but for the values that name the coupling", "program": "dft", "known_error": "In our tests on 150 semiconductors to which it gave 1 to 4 eV, HSE06 missed the measured gap by 0.3 eV on average, and was up to about 1 eV too narrow in ionic ones."}, "notes": ["The change that spin–orbit coupling makes to the gap is from HSE06 made self-consistent with it.", "Coordinates of k are in the reciprocal axes of the conventional cell.", "The remaining notes are on the crystal's structure and ground state.", "Rough estimates, from structures that learned potentials relaxed, put some other structures of this formula higher, and DFT didn't calculate them.", "Nearly all the compounds of Po from which the hull is built are copies of like elements' compounds, so a missing competing phase is likelier than usual."], "structure": {"cell": {"a": 8.765, "c": 10.578}, "sites": [["Mg", "18f", 0.04, 0.2641, 0.2122], ["Po", "3a", 0, 0, 0], ["Po", "3b", 0, 0, 0.5], ["O", "18f", 0.0244, 0.1888, 0.8769], ["O", "18f", 0.0277, 0.2105, 0.3999]], "relaxed_in": "r²SCAN", "starting_structure": "a guess, made by putting other elements into another crystal's structure, with its cell estimated from like compounds, by learned potentials and a fit to DFT's volumes"}, "values": {"band_gap_eV": 3.17, "gap_type": "indirect", "valence_top_at": "zone-boundary point k = (0.5, 0.5, 0)", "conduction_bottom_at": "Γ", "least_direct_gap_eV": 3.3, "least_direct_gap_at": "Γ", "band_gap_with_spin_orbit_eV": 3.2, "least_direct_gap_with_spin_orbit_eV": 3.33}, "ground_state": {"method": "r²SCAN", "program": "dft", "energy_above_hull_meV_per_atom": 32, "band_gap_eV": 2.17, "band_gap_with_spin_orbit_eV": 2.21, "magnetic_order": "none"}, "run_times": {"this_property": ["HSE06 single point with band energies, 2 runs (20 atoms): 20 s (3×3×3 k-mesh, bands at 1 k-point) and 92 s (54 k-points, bands at 2 k-points) on 16 vCPUs (Intel Xeon).", "HSE06+SOC single point with band energies (20 atoms, 3×3×3 k-mesh, bands at 1 k-point): 1.8 min on 32 vCPUs (Intel Xeon).", "Together these used 89 vCPU-minutes."]}}